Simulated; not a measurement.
{"formula": "Y2Ni4Ge3P", "space_group": "P4mm", "property": "plasma frequency and Fermi velocity", "method": {"name": "r²SCAN", "program": "The DFT code and BoltzTraP2 26.3.1", "known_error": "In our tests on 28 metals, its plasma frequencies missed the measured ones by 13% in the median and were mostly too high, most of all in the magnets Fe and FeSn, at 1.7 and 2.6 times the measured."}, "notes": ["BoltzTraP2 interpolated the bands from 324 irreducible k-points. The sums over the Fermi surface are at 300 K, without spin–orbit coupling. The plasma frequency is Drude's, unscreened. All electrons are taken to have one mean free path λ, which isn't calculated. Correlations that make electrons heavier are left out."], "values": {"plasma_frequency_eV": 4.55, "rms_fermi_velocity_1e5_m_per_s": 4.79, "resistivity_times_mean_free_path_1e-16_ohm_m2": 12.1, "lowest_plasma_frequency_eV": 3.98, "highest_plasma_frequency_eV": 5.51, "resistivity_times_mean_free_path_along_best_axis_1e-16_ohm_m2": 9.41, "resistivity_times_mean_free_path_along_worst_axis_1e-16_ohm_m2": 14.1}, "structure": {"cell": {"a": 3.989, "c": 9.671}, "sites": [["Y", "1a", 0, 0, 0], ["Y", "1b", 0.5, 0.5, 0.4921], ["Ni", "2c", 0.5, 0, 0.2349], ["Ni", "2c", 0.5, 0, 0.7497], ["Ge", "1a", 0, 0, 0.3653], ["Ge", "1a", 0, 0, 0.624], ["Ge", "1b", 0.5, 0.5, 0.8729], ["P", "1b", 0.5, 0.5, 0.1274]], "relaxed_in": "r²SCAN", "starting_structure": "a guess, made by putting other elements into another crystal's structure, and relaxing or resizing it with learned potentials"}, "ground_state": {"method": "r²SCAN", "program": "dft", "energy_above_hull_meV_per_atom": 4, "magnetic_order": "none"}, "notes_on_the_results": {"notes": ["The plasma frequency is 3.98 eV in the ab plane and 5.51 along c, with a root mean square of 4.55. On their own k-mesh, these sums have 0.53 states per eV and atom at the Fermi level.", "The resistivity times λ is 14.1 × 10⁻¹⁶ Ω m² in the ab plane and 9.41 along c, with a harmonic mean of 12.1."]}, "run_times": {"this_property": ["r²SCAN single point with band energies (10 atoms, 294 k-points, bands at 60 k-points): 21 s on 4 vCPUs (AMD EPYC).", "r²SCAN single point with band energies, 4 runs (10 atoms, 294 k-points): from 13 s (bands at 140 k-points) to 22 s (bands at 320 k-points) on 16 vCPUs (AMD EPYC), summing to 75 s.", "BoltzTraP2, band interpolation and Boltzmann transport, 3 runs (10 atoms): from 5 s (6 bands, 60 irreducible k-points) to 7 s (7 bands, 324 irreducible k-points) on 4 vCPUs (AMD EPYC), summing to 17 s.", "Together these used 23 vCPU-minutes."]}}